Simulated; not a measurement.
{"property": "binding of a point defect to a dislocation", "host": "W", "host_structure": "bcc", "dislocation": "⟨100⟩ edge dislocation", "burgers_vector": "⟨100⟩, 3.15 Å long", "line": "⟨011⟩", "glide_plane": "{011}", "defect": "Ar in place of W", "series": ["Substitutes for W, and its vacancy, at the ⟨100⟩ edge dislocation in W, by defect", "Ar in place of W at the dislocations of W, by dislocation", "Substitutional Ar at the ⟨100⟩ edge dislocation in bcc elements, by host"], "definition": "The defect's energy in the perfect crystal less that at its best place found at the core, each over the same cell without it, so that a positive value means attraction. The defect is defined by the atoms added and removed, and may take any shape.", "cell": "A periodic cell of 588 atoms, 8.9 Å long along the line, has two straight dislocations of opposite sign. Each lies 20 Å from the nearest other, and the cell was strained to cancel its mean normal stresses across the line, which leaves shear stresses of up to 0.7 GPa. One dislocation takes the defect.", "method": "Plane-wave PAW DFT in our DFT code, at 0 K, with no vibrations or spin–orbit coupling. Every run has a cutoff of 330 eV (the middle of its fade, and below the program's default for many elements), with our DFT code's larger frozen core for W, and Gaussian smearing of 0.25 eV. PBEsol relaxed the structures, at its own lattice. The values in r²SCAN and RPBE are single points on those, scaled to each one's own volume. Each supercell's energy follows our DFT code's search for lower electronic states, magnetic ones included. The reference is a perfect supercell of 252 atoms with the same length along the line. Forces are under 0.02 eV/Å, with the atoms over 11 Å across the line from the defect held, on a 1×1×2 k-mesh that is shifted by a quarter step. Half-shifted meshes of 2×2×7 and 3×3×7 in the two cells, run from the same moments with no new search, change PBEsol's binding by -0.01 eV, which is added to each method's value. They also decide between places within 0.08 eV.", "search": "At the core the learned potential PET-MAD made 47 relaxations, from unlike sites and from random leaps. DFT relaxed 4 structures: the lowest of those and some sites picked for their strain or bonding. The perfect crystal was searched likewise, with 1 in DFT.", "known_errors": "This kind of calculation narrowly missed its check against measurements. r²SCAN gave 9 of 13 bindings within a factor of 1.5 (median error 18%), while H in Al, N in Fe, O in Ta and Ag in Al were 36 to 70% too weak. Differences between like cases had 13 of 16 signs right, but a median error of 53%, where 50% was allowed. That covers only the hosts Al, Fe, Ni, Cu, Ag, Ta and W. In a test with embedded-atom potentials, this cell bound a vacancy 3% more strongly in W and 0% more strongly in Fe than a cell over twice as wide. In 5 DFT repeats, a line at least half as long again changed the binding by 0.015 eV (3%) on average. In 11 random cases, a search twice as wide and from another seed changed none by over 0.03 eV (3%). On nine bindings in Al, Cu, Mo and W, eight of them in smaller cells, r²SCAN in VASP differed by 0.012 eV (2%) on average, and by at most 0.035 eV (9%). On 27 in Al, Nb and Ta it differed by 0.029 eV (4%) on average, and most for Fe, whose moments differed too: by 0.12 eV (14%) in Ta, and by 0.23 eV in Nb, where our DFT code found no binding. In 58 tests of r²SCAN, PBEsol and RPBE on small cells, these settings gave forces within 0.5% of those at 600 eV with the default cores.", "binding_energy_eV": {"PBEsol": 3.78, "r²SCAN": 4.5, "RPBE": 4.06}, "agreement": "All find attraction. They span 0.72 eV, or 18% of their mean size.", "by_place": {"about": "PBEsol's binding at each unlike place that it relaxed, on the relaxations' mesh, plus the finer meshes' change of the best place's binding. So the other rows can be 0.1 eV off.", "columns": ["x from the core's middle (Å)", "y", "the clean site's volume (% over the crystal's)", "nearest atoms", "binding (eV)"], "rows": [[0.9, 1.2, 24.5, "5 W at 2.51–3.06 Å", 3.78], [-0.8, 1.2, 22.4, "5 W at 2.51–3.04 Å", 3.5], [0.8, 0.2, -5.7, "5 W at 2.38–2.90 Å", 2.94], [16.0, -0.6, -0.1, "14 W at 2.73–3.22 Å", -0.01, "between the dislocations"]]}, "structures_in_PBEsol": {"about": "Of the main states. Atoms are given in Å from the guest, with z along the line, and at the core y normal to {011}. The crystal's nearest neighbours are 2.73 Å apart. A Löwdin charge depends on its basis, and suits only a comparison of the two places.", "clean_core": {"atoms_unlike_the_crystal's_by_common_neighbour_analysis_in_4.46_ang_of_line": {"other": 10}}, "at_the_core": {"ang_from_the_core's_middle": 1.5, "side": "away from the extra half-plane (stretched)", "clean_site's_Voronoi_volume_percent_over_the_crystal's": 24.5, "nearest_atoms": "5 W at 2.51–3.06 Å", "ang_off_its_site": 0.59, "host_atoms_that_moved_over_0.3_bonds": 0, "Lowdin_charge_e": 0.33, "moment_added_to_the_cell_muB": 0.0, "atoms": ["Ar 0.00 0.00 0.00", "W -0.08 -2.51 0.00", "W 1.98 2.03 0.00", "W -2.09 2.07 0.00", "W -0.38 1.93 2.34", "W -0.38 1.93 -2.34", "W 2.32 -0.01 2.29", "W 2.32 -0.01 -2.29", "W -2.46 -0.03 2.29", "W -2.46 -0.03 -2.29", "W 1.31 -2.41 2.26", "W 1.31 -2.41 -2.26", "W 2.74 -2.29 0.00", "W -1.50 -2.45 2.23", "W -1.50 -2.45 -2.23", "W -2.91 -2.27 0.00", "W 3.92 0.02 0.00", "W -4.05 0.07 0.00", "W -0.06 4.08 0.00"]}, "in_the_perfect_crystal": {"nearest_atoms": "14 W at 2.73–3.21 Å", "ang_off_its_site": 0.01, "host_atoms_that_moved_over_0.3_bonds": 0, "Lowdin_charge_e": 0.47, "moment_added_to_the_cell_muB": 0.0, "atoms": ["Ar 0.00 0.00 0.00", "W 1.57 0.00 -2.23", "W 1.58 2.25 0.01", "W 1.58 -2.25 0.01", "W 1.57 0.00 2.25", "W -1.60 0.00 -2.24", "W -1.60 -2.24 0.00", "W -1.59 0.00 2.25", "W -1.60 2.25 0.01", "W 3.19 0.00 0.01", "W -0.01 -2.26 -2.26", "W -0.01 2.27 -2.25", "W -0.01 -2.26 2.27", "W -0.01 2.27 2.27", "W -3.21 0.01 0.01"]}}, "run_times": ["PBEsol relaxation of the host alone in the dipole's cell, with a search for lower electronic states, in our DFT code (588 atoms): 131 s on one H200.", "a search of a defect's sites and shapes, with the learned potential PET-MAD, 2 runs (252 to 588 atoms): 119 to 224 s each on 16 vCPUs (AMD EPYC).", "PBEsol relaxation of the defect in the dipole's cell, with a search for lower electronic states, in our DFT code, 4 runs (588 atoms): 113 to 169 s each on one H100.", "PBEsol single point of the host alone in the dipole's cell, on a finer mesh, in our DFT code (588 atoms): 66 s on one H200.", "PBEsol single point of the defect in the dipole's cell, on a finer mesh, in our DFT code (588 atoms): 69 s on one H100.", "r²SCAN single point of the defect in the dipole's cell, with a search for lower electronic states, in our DFT code (588 atoms): 177 s on one H100.", "r²SCAN single point of the host alone in the dipole's cell, with a search for lower electronic states, in our DFT code (588 atoms): 182 s on one H200.", "RPBE single point of the defect in the dipole's cell, with a search for lower electronic states, in our DFT code (588 atoms): 101 s on one H100.", "RPBE single point of the host alone in the dipole's cell, with a search for lower electronic states, in our DFT code (588 atoms): 100 s on one H200.", "PBEsol relaxation of the host alone in the perfect supercell, with a search for lower electronic states, in our DFT code (252 atoms): 553 s on 16 vCPUs (AMD EPYC).", "PBEsol relaxation of the defect in the perfect supercell, with a search for lower electronic states, in our DFT code (252 atoms): 26 s on one H100.", "PBEsol single point of the host alone in the perfect supercell, on a finer mesh, in our DFT code (252 atoms): 38 s on one H200.", "PBEsol single point of the defect in the perfect supercell, on a finer mesh, in our DFT code (252 atoms): 26 s on one H100.", "r²SCAN single point of the defect in the perfect supercell, with a search for lower electronic states, in our DFT code (252 atoms): 35 s on one H100.", "r²SCAN single point of the host alone in the perfect supercell, with a search for lower electronic states, in our DFT code (252 atoms): 1,137 s on 16 vCPUs (AMD EPYC).", "RPBE single point of the defect in the perfect supercell, with a search for lower electronic states, in our DFT code (252 atoms): 22 s on one H100.", "RPBE single point of the host alone in the perfect supercell, with a search for lower electronic states, in our DFT code (252 atoms): 642 s on 16 vCPUs (AMD EPYC)."]}